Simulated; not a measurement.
{"formula": "SrPd12B6", "space_group": "R-3m", "property": "orbital make-up of the electronic states", "method": {"name": "r²SCAN, with Löwdin's projections of the states", "program": "our DFT code", "known_error": "In our tests on 61 crystals, our DFT code and VASP agreed within 0.05 eV on a centre and 1 point on a share nine times in ten, but another choice of orbitals often changes a share by 10 to 60% of itself, and typically moves a centre by 0.1 eV, or by 0.3 for an early metal's d and 0.7 for a metal's p."}, "notes": ["Our DFT code projects the states on free atoms' orbitals, made orthogonal by Löwdin's method, and our own script averages over energy, so counts and shares are approximate.", "A shell's centre is the mean energy of the middle 80% of its filled states, over all its element's atoms, and its marks are the means around their 10% and 90% points. Its count includes its share of the bonds, so a formally empty shell has one too.", "Energies are from the Fermi level, and states are counted down to −12 eV, or −17 for B 2p. A shell may have gaps between its marks, so its centre is a mean and needn't be a level. Weight in a distant band can pull a mark far out, and the centre too.", "Densities of states are of both spins, and are converged to about 5%, except beside narrow peaks and in dips. Those at the Fermi level are averaged over about 0.1 eV, so beside a steep edge they take in its tail.", "The rest of the states lies in shells that aren't named, such as most elements' outer s, or in no orbital, as between the atoms. Most metals' empty p shells aren't projected on, so their neighbours' counts and shares take in part of that weight.", "The empty d shell of Sr is projected on for the shares, and not for the counts.", "The d shell of Sr is wide enough to take in part of the neighbours' states, so its weight at the Fermi level can be too high."], "structure": {"cell": {"a": 10.519, "c": 8.08}, "sites": [["Sr", "3a", 0, 0, 0], ["Pd", "18g", 0.3703, 0, 0.5], ["Pd", "18h", 0.0905, 0.9095, 0.3669], ["B", "18h", 0.1369, 0.8631, 0.6312]], "relaxed_in": "r²SCAN", "starting_structure": "a guess, made by putting other elements into another crystal's structure, and relaxing or resizing it with learned potentials"}, "values": {"filled_shells": {"Pd 4d": {"electrons_per_atom": 9.2, "centre_eV": -3.67, "lower_mark_eV": -6.1, "upper_mark_eV": -1.5}, "B 2p": {"electrons_per_atom": 2.3, "centre_eV": -4.49, "lower_mark_eV": -6.6, "upper_mark_eV": -1.0}}, "states_at_the_fermi_level_per_eV_per_atom": 0.34, "mean_states_per_eV_per_atom_in_ranges_from_the_fermi_level": {"−1.5 to 0 eV": 0.47, "−0.3 to 0 eV": 0.31, "0 to 0.3 eV": 0.37, "0 to 1.5 eV": 0.33}, "shares_at_the_fermi_level_percent": {"Pd 4d": 46, "B 2p": 34, "Sr 4d": 3, "the rest": 17}, "states_at_the_fermi_level_per_eV_per_atom_of_its_element": {"Sr 4d": 0.16, "Pd 4d": 0.25, "B 2p": 0.37}}, "ground_state": {"method": "r²SCAN", "program": "our DFT code", "energy_above_hull_meV_per_atom": 81, "magnetic_order": "none"}, "notes_on_the_results": {"notes": ["Within 1.5 eV of the Fermi level the density of states, per eV and atom and averaged over about 0.1 eV, is highest (1.00) at the lower end of that range. Within 1.5 eV of the Fermi level it is lowest (0.20) at +0.65 eV."]}, "run_times": {"this_property": ["Our DFT code, r²SCAN single point with density of states, 2 runs (19 atoms, 6×6×6 k-mesh, 11×11×11 k-mesh for the density of states): 50 to 65 s each on 16 vCPUs (Intel Xeon).", "Of these, the runs added for the analysis of the shells (methods run: r²SCAN) used 13 vCPU-minutes.", "Of these, the runs added for the analysis of the Fermi level (methods run: r²SCAN) used 17 vCPU-minutes.", "A calculation may also rest on runs that weren't added for it."]}}